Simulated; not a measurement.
{"series": "Defects on a site of O in orthorhombic Si2N2O, at the charge -1", "what_changes": "the guest", "about": "These values are gathered from the members' own records, and the series may have further members that aren't given here. A pair of members is compared in the methods that have both. The methods disagree on it if two put it in opposite orders, each by more than any stated margin, and it's otherwise too close to tell if one is within that margin. Signs are counted likewise. A percentage is null where the mean size is within the margin. Agreement between methods doesn't show that they're right.", "quantities": [{"quantity": "the relaxation volume with the Fermi level tied to the valence band's edge, in Å³", "methods_and_checks": ["Plane-wave PAW DFT, from supercells' stresses, with each method on its own lattice. Against measurements, and as a share of their mean size, HSE06 missed the volumes of 12 dopants in Si, Ge, GaAs and diamond by 20% on average, the pressure shifts of 16 levels in Si, Ge, GaAs and InP by 19%, and the traceless dipoles of 6 defects in Si and diamond by 26%, with every clear sign right. Most of those levels' shifts are largely the band's own. No other host was checked, and so no oxide or nitride."], "members": [{"member": "F on a site of O", "HSE06": -3.7, "DD-r²SCAN": -3.5, "r²SCAN": -2.7}, {"member": "N on a site of O", "HSE06": 4.1, "DD-r²SCAN": 4.2, "r²SCAN": 4.9}, {"member": "a vacancy of O", "HSE06": -5.7, "DD-r²SCAN": -5.3, "r²SCAN": -4.3}], "agreement": {"margin": 0.7, "all methods": {"on_each_member's_sign": {"agree": 3, "disagree": 0}, "on_each_pair's_order": {"agree": 3, "disagree": 0}}, "DD-r²SCAN against HSE06": {"on_each_member's_sign": {"agree": 3, "disagree": 0}, "on_each_pair's_order": {"agree": 3, "disagree": 0}, "mean_difference": 0.233, "mean_absolute_difference_as_percent_of_the_mean_size": 5.2, "mean_absolute_difference_in_changes_between_members_as_percent_of_their_mean_size": 3.1}, "r²SCAN against HSE06": {"on_each_member's_sign": {"agree": 3, "disagree": 0}, "on_each_pair's_order": {"agree": 3, "disagree": 0}, "mean_difference": 1.07, "mean_absolute_difference_as_percent_of_the_mean_size": 23.7, "mean_absolute_difference_in_changes_between_members_as_percent_of_their_mean_size": 6.1}}}]}